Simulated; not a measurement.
{"material": "P6₃mc ZnO(11-20) on P2/c Lu₂WO₆(100)", "family": "junctions of semiconductors and insulators", "design": {"substrate": "Lu2WO6", "film": "ZnO", "fit": 1}, "method": "One abrupt interface between two stoichiometric slabs in vacuum, at 0 K, with the film strained to the substrate. Indices are on the axes of each space group's standard setting. Each crystal was relaxed beforehand in r²SCAN+rVV10 in VASP. The learned potential PET-MAD ranked its faces and endings, and with D3 chose the arrangement, and but for magnetic metals and some other magnets set the film's thinning and inner displacements and each slab's far face, which DFT holds as they are. r²SCAN+rVV10 in our DFT code (PAW, 480 eV, dipole correction) relaxed up to 6 Å on each side of the interface, and the same atoms of each slab alone, for up to three pairs of endings. The values are those of the pair with the highest work of separation less the cost of its two cuts, which is the potential's less what the bare slabs gain in DFT. Band edges are those of the unstrained bulk crystals in HSE06, plus any spin–orbit shift from r²SCAN in VASP, lined up by the atoms' potentials in each slab's middle, and followed to the interface along any field there.", "check_against_measurements": {"summary": "The valence offsets were compared with published measurements on 103 pairs, whatever face was measured, and the conduction offsets on 40, many of them derived from measured gaps. They were 0.91 and 0.93 eV off (root mean square). Half of the valence offsets were within 0.38 eV, but 19 missed by over 1 eV, and the worst by 3.9 eV. Sorted afterwards, those with a face that is said to be made neutral by a partly filled plane, or with a warning of a field, did no better than predicting no change, and those with a gap of over 6 eV were about 1.2 eV off. The work and the dipole are unchecked. About a fifth of the library was added after this comparison: most of its magnets, ordered alloys and semimetals, every crystal of over 24 atoms, and those with Pr, Nd or a noble gas.", "properties": {"valence offset": {"bar": "missed, with a mean error in a change of 0.92 eV, against a bar of 0.35 and 1.76 for predicting no change", "least_change_taken_as_resolved": "0.95 eV"}, "conduction offset": {"bar": "missed, with a mean error in a change of 0.70 eV, against a bar of 0.35 and 1.42 for predicting no change", "least_change_taken_as_resolved": "0.95 eV"}}}, "known_limit": "Where our DFT code holds a lanthanide's 4f shell in the core, it uses pslibrary's PAW files with an added f projector. That projector was set by agreement with VASP, so a repeat in VASP isn't wholly independent.", "warnings": ["The 4f electrons of Lu are held in the core, as for a trivalent atom, by pslibrary's PAW files with an added f projector that was set by agreement with VASP.", "Only those faces of Lu₂WO₆ that have small cells were tried, so it may have one of lower energy.", "Nothing tests how far the two crystals would react in time, or whether this interface could be grown. Other faces, endings or oxygen contents can give very different values."], "caution": "Some of these results are doubtful; see the notes after them.", "substrate": {"formula": "Lu2WO6", "space_group": "P2/c", "lattice_lengths_A": [7.454, 5.209, 11.105], "face": "(100)", "cells_in_the_ending": 1, "outer_planes_before_relaxing": "LuO₂, O₂ at 1.1 Å, W₂O₂ at 1.7 Å, Lu₂O₂ at 2.2 Å (the cut goes through a plane of Lu₂O₄, and leaves it partly filled, with LuO₂)", "on_the_relaxed_bare_face": "each element's outermost atom lies at a depth of 0.0 Å for O, 0.7 Å for Lu and 1.6 Å for W", "hse06_gap_eV": 4.74, "r2scan_rvv10_gap_without_spin_orbit_coupling_eV": 3.73, "spin_orbit_coupling_included": true, "bare_ionisation_energy_eV": 7.76, "bare_electron_affinity_eV": 3.02}, "film": {"formula": "ZnO", "space_group": "P6_3mc", "lattice_lengths_A": [3.232, 3.232, 5.202], "face": "(11-20)", "cells_in_the_ending": 1, "outer_planes_before_relaxing": "Zn₂O₂, Zn₂O₂ at 1.6 Å", "on_the_relaxed_bare_face": "each element's outermost atom lies at a depth of 0.0 Å for O and 0.2 Å for Zn", "note": "The lattice lengths are the unstrained crystal's, and the bare levels the strained film's.", "hse06_gap_eV": 2.52, "r2scan_rvv10_gap_without_spin_orbit_coupling_eV": 1.19, "spin_orbit_coupling_included": true, "bare_ionisation_energy_eV": 7.17, "bare_electron_affinity_eV": 4.65}, "fit": "2 cells of ZnO(11-20) on 1 of Lu₂WO₆(100), with [0001] along [010], in 57.8 Å² and 220 atoms; the film is strained by +0.1% and −0.8% in the plane and +0.5% along its normal", "values": {"valence_offset_eV": 1.75, "conduction_offset_eV": -0.47, "work_of_separation_J_per_m2": 1.47, "shortest_distance_across_A": 2.03, "interface_dipole_eV": 1.16, "alignment": "straddling (type I), with the lower conduction edge in ZnO and the higher valence edge in ZnO"}, "standard_errors": {}, "definitions": {"valence_offset_eV": "The film's valence edge less the substrate's.", "conduction_offset_eV": "The film's conduction edge less the substrate's.", "work_of_separation_J_per_m2": "The energy to part the interface into two relaxed slabs, with the film still strained.", "shortest_distance_across_A": "The shortest distance between an atom of the substrate and one of the film.", "interface_dipole_eV": "How far joining raises the film's levels against the substrate's, from where a common vacuum level puts them."}, "search": ["the learned potential PET-MAD, with D3's dispersion, relaxed 32 placings of 2 pairs of endings, and has a work of separation of 1.47 J/m² for this one", "Lu₂WO₆ ends, before relaxing and in one cell of its face, in LuO₂, O₂ at 1.1 Å, W₂O₂ at 1.7 Å, Lu₂O₂ at 2.2 Å (the cut goes through a plane of Lu₂O₄, and leaves it partly filled, with LuO₂)", "ZnO ends, before relaxing and in one cell of its face, in Zn₂O₂, Zn₂O₂ at 1.6 Å"], "other_endings": ["in the same DFT with Lu₂WO₆ ending in another arrangement of the same planes, which ranks 0.53 J/m² behind: valence offset +1.92 eV, conduction offset −0.30 eV, dipole +1.14 eV and work of separation 1.01 J/m², with a bare ionisation energy of 7.96 eV for Lu₂WO₆ and Zn–O nearest across (its joined cell's furthest atom, of O, moved 0.57 Å)"], "bonding": "shortest distance across 2.03 Å (Zn–O, the film's atom first); contacts within 1.17 times their covalent radii and 0.7 Å of both atoms' shortest: Zn–O 6.9 per nm² at 2.03–2.15 Å, O–Lu 3.5 per nm² at 2.10–2.17 Å, Zn–Lu 1.7 per nm² at 2.69 Å", "structure": {"cell_A": [[5.209, 0.0, 0.0], [0.0, 11.105, 0.0], [0.0, 0.0, 57.6]], "symbols": "O O Lu O O O O W W O O Lu Lu O O O O Lu Lu O O O O Lu Lu O O W W O O O O O O Lu Lu O O O O O O W W O O Lu Lu O O O O Lu Lu O O O O Lu Lu O O W W O O O O O O Lu Lu O O O O O O W W O O Lu Lu O O O O Lu Lu O O O O Lu Lu O O W W O O O O Lu O O Zn Zn O O Zn Zn O O Zn Zn O O Zn Zn O O Zn Zn O O Zn Zn O O Zn Zn O O Zn Zn O O Zn Zn O O Zn Zn O O Zn Zn O O Zn Zn O O Zn Zn O O Zn Zn O O Zn Zn O O Zn Zn O O Zn Zn O O Zn Zn O O Zn Zn O O Zn Zn O O Zn Zn O O Zn Zn O O Zn Zn O O Zn Zn O O Zn Zn O O Zn Zn O O Zn Zn O O Zn Zn O O", "substrate_atoms": 108, "positions_from_the_learned_potential_A": [[4.83, 1.66, 6.73], [0.63, 6.9, 6.7], [1.06, 3.22, 7.32], [2.07, 5.02, 7.75], [3.1, 10.81, 7.53], [2.67, 2.42, 8.3], [2.71, 7.95, 8.38], [1.25, 6.79, 8.29], [4.01, 1.03, 8.24], [0.29, 8.32, 9.03], [5.17, 2.93, 9.01], [1.79, 9.83, 9.06], [3.55, 4.45, 9.24], [0.23, 0.31, 9.14], [5.1, 5.86, 9.28], [2.46, 6.07, 10.15], [2.91, 0.55, 10.02], [1.27, 1.98, 10.57], [4.01, 7.58, 10.43], [2.77, 3.5, 10.98], [2.45, 9.11, 10.96], [5.09, 9.33, 11.59], [0.14, 3.74, 11.61], [3.57, 10.83, 11.98], [1.64, 5.33, 11.97], [5.04, 1.34, 12.03], [0.17, 6.93, 12.04], [3.93, 3.01, 12.56], [1.28, 8.57, 12.56], [2.7, 7.25, 12.63], [2.5, 1.69, 12.63], [3.39, 4.67, 13.21], [1.82, 10.22, 13.21], [4.48, 10.68, 14.04], [0.73, 5.12, 14.04], [0.96, 1.07, 14.15], [4.25, 6.62, 14.15], [0.73, 8.11, 14.26], [4.48, 2.56, 14.26], [1.82, 3.02, 15.09], [3.39, 8.57, 15.09], [2.5, 0.44, 15.67], [2.7, 5.99, 15.67], [1.28, 4.67, 15.74], [3.93, 10.22, 15.74], [0.19, 6.33, 16.23], [5.02, 0.78, 16.23], [1.64, 7.95, 16.29], [3.57, 2.4, 16.29], [0.17, 9.49, 16.68], [5.04, 3.93, 16.68], [2.41, 4.15, 17.32], [2.8, 9.7, 17.32], [1.24, 0.11, 17.75], [3.97, 5.66, 17.75], [2.8, 1.61, 18.18], [2.41, 7.17, 18.18], [5.04, 7.38, 18.82], [0.17, 1.83, 18.82], [3.57, 8.92, 19.21], [1.64, 3.37, 19.21], [5.02, 10.54, 19.27], [0.19, 4.98, 19.27], [3.93, 1.09, 19.76], [1.28, 6.64, 19.76], [2.7, 5.32, 19.83], [2.5, 10.88, 19.83], [3.39, 2.75, 20.41], [1.82, 8.3, 20.41], [4.48, 8.76, 21.24], [0.73, 3.2, 21.24], [0.96, 10.25, 21.35], [4.25, 4.7, 21.35], [0.73, 6.19, 21.46], [4.48, 0.64, 21.46], [1.82, 1.09, 22.29], [3.39, 6.65, 22.29], [2.52, 9.59, 22.9], [2.69, 4.06, 22.89], [1.28, 2.74, 22.93], [3.93, 8.29, 22.94], [0.16, 4.41, 23.46], [5.05, 9.95, 23.45], [1.63, 6.03, 23.51], [3.58, 0.45, 23.52], [0.13, 7.55, 23.91], [5.08, 2.0, 23.9], [2.44, 2.21, 24.51], [2.77, 7.74, 24.53], [1.23, 9.27, 25.03], [3.94, 3.75, 24.95], [2.79, 10.79, 25.42], [2.35, 5.25, 25.45], [5.06, 5.47, 26.28], [0.08, 11.02, 26.21], [3.47, 6.97, 26.43], [1.63, 1.35, 26.3], [4.91, 8.56, 26.43], [0.13, 2.94, 26.47], [3.9, 10.05, 27.07], [1.25, 4.65, 27.14], [2.59, 3.3, 27.0], [2.47, 8.86, 27.0], [3.06, 0.67, 27.83], [2.25, 5.93, 27.97], [4.13, 2.61, 28.34], [0.48, 4.14, 28.71], [4.43, 9.86, 28.75], [3.18, 9.61, 50.65], [0.58, 5.46, 50.65], [5.0, 9.34, 50.9], [2.4, 5.74, 50.9], [3.04, 6.65, 49.32], [0.44, 8.42, 49.32], [5.01, 6.58, 49.27], [2.41, 8.49, 49.27], [3.05, 9.39, 47.63], [0.45, 5.67, 47.63], [5.03, 9.36, 47.66], [2.42, 5.7, 47.66], [3.04, 6.6, 46.03], [0.44, 8.46, 46.03], [5.02, 6.6, 46.03], [2.41, 8.46, 46.03], [3.04, 9.37, 44.41], [0.44, 5.69, 44.41], [5.02, 9.38, 44.41], [2.41, 5.69, 44.41], [3.04, 6.6, 42.79], [0.44, 8.46, 42.79], [5.02, 6.6, 42.79], [2.41, 8.46, 42.79], [3.04, 9.37, 41.16], [0.44, 5.69, 41.16], [5.02, 9.38, 41.16], [2.41, 5.69, 41.16], [3.04, 6.6, 39.54], [0.44, 8.46, 39.54], [5.02, 6.6, 39.54], [2.41, 8.46, 39.54], [3.04, 9.37, 37.92], [0.44, 5.69, 37.92], [5.02, 9.38, 37.92], [2.41, 5.69, 37.92], [3.04, 6.6, 36.29], [0.44, 8.46, 36.29], [5.02, 6.6, 36.29], [2.41, 8.46, 36.29], [3.04, 9.38, 34.68], [0.43, 5.74, 34.62], [5.01, 9.4, 34.7], [2.4, 5.7, 34.67], [3.01, 6.58, 33.01], [0.4, 8.48, 33.05], [4.99, 6.62, 33.0], [2.37, 8.43, 33.12], [2.97, 9.27, 31.46], [0.39, 5.82, 31.24], [4.93, 9.47, 31.51], [2.38, 5.65, 31.38], [2.93, 6.74, 29.83], [0.29, 8.51, 29.83], [4.83, 6.72, 29.72], [2.17, 8.47, 29.95], [3.18, 4.06, 50.65], [0.58, 11.02, 50.65], [5.0, 3.78, 50.9], [2.4, 0.18, 50.9], [3.04, 1.1, 49.32], [0.44, 2.87, 49.32], [5.01, 1.02, 49.27], [2.41, 2.94, 49.27], [3.05, 3.84, 47.63], [0.45, 0.12, 47.63], [5.03, 3.81, 47.66], [2.42, 0.15, 47.66], [3.04, 1.05, 46.03], [0.44, 2.91, 46.03], [5.02, 1.05, 46.03], [2.41, 2.91, 46.03], [3.04, 3.82, 44.41], [0.44, 0.14, 44.41], [5.02, 3.82, 44.41], [2.41, 0.13, 44.41], [3.04, 1.05, 42.79], [0.44, 2.91, 42.79], [5.02, 1.05, 42.79], [2.41, 2.91, 42.79], [3.04, 3.82, 41.16], [0.44, 0.14, 41.16], [5.02, 3.82, 41.16], [2.41, 0.13, 41.16], [3.04, 1.05, 39.54], [0.44, 2.91, 39.54], [5.02, 1.05, 39.54], [2.41, 2.91, 39.54], [3.04, 3.82, 37.92], [0.44, 0.14, 37.92], [5.02, 3.82, 37.92], [2.41, 0.13, 37.92], [3.04, 1.05, 36.29], [0.44, 2.91, 36.29], [5.02, 1.05, 36.29], [2.41, 2.91, 36.29], [3.05, 3.85, 34.7], [0.44, 0.14, 34.66], [5.02, 3.87, 34.72], [2.42, 0.15, 34.66], [3.08, 1.05, 33.05], [0.5, 2.93, 33.17], [5.06, 1.08, 33.03], [2.47, 2.92, 33.07], [3.21, 3.88, 31.52], [0.44, 0.16, 31.37], [5.15, 3.91, 31.56], [2.41, 0.09, 31.47], [3.26, 0.56, 29.87], [0.96, 2.88, 30.33], [5.18, 1.28, 29.75], [2.78, 2.73, 29.96]], "relaxed_positions_A": [[4.83, 1.66, 6.73], [0.63, 6.9, 6.7], [1.06, 3.22, 7.32], [2.07, 5.02, 7.75], [3.1, 10.81, 7.53], [2.67, 2.42, 8.3], [2.71, 7.95, 8.38], [1.25, 6.79, 8.29], [4.01, 1.03, 8.24], [0.29, 8.32, 9.03], [5.17, 2.93, 9.01], [1.79, 9.83, 9.06], [3.55, 4.45, 9.24], [0.23, 0.31, 9.14], [5.1, 5.86, 9.28], [2.46, 6.07, 10.15], [2.91, 0.55, 10.02], [1.27, 1.98, 10.57], [4.01, 7.58, 10.43], [2.77, 3.5, 10.98], [2.45, 9.11, 10.96], [5.09, 9.33, 11.59], [0.14, 3.74, 11.61], [3.57, 10.83, 11.98], [1.64, 5.33, 11.97], [5.04, 1.34, 12.03], [0.17, 6.93, 12.04], [3.93, 3.01, 12.56], [1.28, 8.57, 12.56], [2.7, 7.25, 12.63], [2.5, 1.69, 12.63], [3.39, 4.67, 13.21], [1.82, 10.22, 13.21], [4.48, 10.68, 14.04], [0.73, 5.12, 14.04], [0.96, 1.07, 14.15], [4.25, 6.62, 14.15], [0.73, 8.11, 14.26], [4.48, 2.56, 14.26], [1.82, 3.02, 15.09], [3.39, 8.57, 15.09], [2.5, 0.44, 15.67], [2.7, 5.99, 15.67], [1.28, 4.67, 15.74], [3.93, 10.22, 15.74], [0.19, 6.33, 16.23], [5.02, 0.78, 16.23], [1.64, 7.95, 16.29], [3.57, 2.4, 16.29], [0.17, 9.49, 16.68], [5.04, 3.93, 16.68], [2.41, 4.15, 17.32], [2.8, 9.7, 17.32], [1.24, 0.11, 17.75], [3.97, 5.66, 17.75], [2.8, 1.61, 18.18], [2.41, 7.17, 18.18], [5.04, 7.38, 18.82], [0.17, 1.83, 18.82], [3.57, 8.92, 19.21], [1.64, 3.37, 19.21], [5.02, 10.54, 19.27], [0.19, 4.98, 19.27], [3.93, 1.09, 19.76], [1.28, 6.64, 19.76], [2.7, 5.32, 19.83], [2.5, 10.88, 19.83], [3.39, 2.75, 20.41], [1.82, 8.3, 20.41], [4.48, 8.76, 21.24], [0.73, 3.2, 21.24], [0.96, 10.25, 21.35], [4.25, 4.7, 21.35], [0.73, 6.19, 21.46], [4.48, 0.64, 21.46], [1.82, 1.09, 22.29], [3.39, 6.65, 22.29], [2.51, 9.62, 22.87], [2.7, 4.08, 22.88], [1.28, 2.74, 22.93], [3.93, 8.3, 22.94], [0.17, 4.42, 23.45], [5.04, 9.96, 23.44], [1.64, 6.03, 23.49], [3.57, 0.45, 23.51], [0.15, 7.55, 23.89], [5.06, 2.01, 23.88], [2.45, 2.22, 24.49], [2.76, 7.76, 24.5], [1.23, 9.28, 25.01], [3.95, 3.75, 24.94], [2.78, 10.81, 25.38], [2.36, 5.26, 25.41], [5.04, 5.47, 26.24], [0.11, 11.0, 26.16], [3.46, 6.97, 26.38], [1.64, 1.36, 26.27], [4.9, 8.56, 26.37], [0.13, 2.93, 26.44], [3.9, 10.05, 27.02], [1.25, 4.66, 27.11], [2.6, 3.31, 26.97], [2.47, 8.86, 26.96], [3.08, 0.7, 27.77], [2.24, 5.96, 27.91], [4.14, 2.62, 28.3], [0.47, 4.15, 28.67], [4.44, 9.87, 28.71], [3.2, 9.62, 50.62], [0.6, 5.47, 50.62], [5.02, 9.34, 50.86], [2.42, 5.74, 50.86], [3.06, 6.66, 49.28], [0.46, 8.43, 49.28], [5.03, 6.58, 49.23], [2.43, 8.5, 49.23], [3.07, 9.4, 47.59], [0.47, 5.68, 47.59], [5.05, 9.37, 47.63], [2.44, 5.71, 47.63], [3.06, 6.61, 46.0], [0.46, 8.47, 46.0], [5.04, 6.61, 46.0], [2.43, 8.47, 46.0], [3.06, 9.38, 44.37], [0.46, 5.7, 44.37], [5.04, 9.38, 44.37], [2.43, 5.69, 44.37], [3.06, 6.61, 42.75], [0.46, 8.47, 42.75], [5.04, 6.61, 42.75], [2.43, 8.47, 42.75], [3.06, 9.38, 41.13], [0.46, 5.7, 41.13], [5.04, 9.38, 41.13], [2.43, 5.69, 41.13], [3.06, 6.61, 39.5], [0.46, 8.47, 39.5], [5.04, 6.61, 39.5], [2.43, 8.47, 39.5], [3.06, 9.38, 37.88], [0.46, 5.7, 37.88], [5.04, 9.38, 37.88], [2.43, 5.69, 37.88], [3.06, 6.61, 36.26], [0.46, 8.47, 36.26], [5.04, 6.61, 36.26], [2.43, 8.47, 36.26], [3.05, 9.39, 34.65], [0.44, 5.75, 34.59], [5.02, 9.41, 34.66], [2.42, 5.7, 34.63], [3.02, 6.59, 32.97], [0.4, 8.49, 33.01], [4.99, 6.63, 32.96], [2.37, 8.44, 33.09], [2.97, 9.29, 31.43], [0.39, 5.83, 31.21], [4.93, 9.49, 31.48], [2.38, 5.65, 31.34], [2.92, 6.76, 29.8], [0.29, 8.52, 29.81], [4.82, 6.73, 29.69], [2.17, 8.49, 29.91], [3.2, 4.06, 50.62], [0.6, 11.02, 50.62], [5.02, 3.79, 50.86], [2.42, 0.19, 50.86], [3.06, 1.1, 49.28], [0.46, 2.88, 49.28], [5.03, 1.03, 49.23], [2.43, 2.95, 49.23], [3.07, 3.85, 47.59], [0.47, 0.12, 47.59], [5.05, 3.82, 47.63], [2.44, 0.16, 47.63], [3.06, 1.05, 46.0], [0.46, 2.92, 46.0], [5.04, 1.06, 46.0], [2.43, 2.92, 46.0], [3.06, 3.83, 44.37], [0.46, 0.14, 44.37], [5.04, 3.83, 44.37], [2.43, 0.14, 44.37], [3.06, 1.05, 42.75], [0.46, 2.92, 42.75], [5.04, 1.06, 42.75], [2.43, 2.92, 42.75], [3.06, 3.83, 41.13], [0.46, 0.14, 41.13], [5.04, 3.83, 41.13], [2.43, 0.14, 41.13], [3.06, 1.05, 39.5], [0.46, 2.92, 39.5], [5.04, 1.06, 39.5], [2.43, 2.92, 39.5], [3.06, 3.83, 37.88], [0.46, 0.14, 37.88], [5.04, 3.83, 37.88], [2.43, 0.14, 37.88], [3.06, 1.05, 36.26], [0.46, 2.92, 36.26], [5.04, 1.06, 36.26], [2.43, 2.92, 36.26], [3.07, 3.86, 34.66], [0.46, 0.15, 34.62], [5.03, 3.88, 34.68], [2.43, 0.16, 34.62], [3.09, 1.06, 33.01], [0.51, 2.94, 33.14], [5.07, 1.09, 32.98], [2.48, 2.92, 33.03], [3.22, 3.89, 31.47], [0.44, 0.18, 31.32], [5.15, 3.92, 31.53], [2.41, 0.11, 31.41], [3.26, 0.58, 29.81], [0.97, 2.9, 30.3], [5.19, 1.31, 29.68], [2.79, 2.74, 29.9]], "largest_force_eV_per_A": 0.019}, "notes_on_the_results": {"warnings": ["Lu₂WO₆'s bare levels, and so the dipole, are those of its partly filled plane, and may be far from a real surface's. So may the line-up, where the crystals hardly bond."]}, "run_times": ["structure search with the learned potential PET-MAD and D3 (220 atoms): 418 s on 16 vCPUs (Intel Xeon).", "r²SCAN+rVV10 potentials and edges of a bulk crystal in our DFT code (36 atoms): 31 s on 16 vCPUs (AMD EPYC).", "HSE06 band edges of a bulk crystal in our DFT code (36 atoms): 98 s on 60 vCPUs (AMD EPYC).", "r²SCAN+rVV10 potentials and edges of a bulk crystal in our DFT code (4 atoms): 4 s on 16 vCPUs (AMD EPYC).", "HSE06 band edges of a bulk crystal in our DFT code (4 atoms): 13 s on 16 vCPUs (Intel Xeon).", "r²SCAN+rVV10 relaxation of a slab in our DFT code, 6 runs (108 to 220 atoms): 389 to 5,635 s each on 16 vCPUs (AMD EPYC, Intel Xeon).", "r²SCAN+rVV10 single point of a slab in our DFT code, 4 runs (108 to 220 atoms): 99 to 2,677 s each on 16 vCPUs (AMD EPYC, Intel Xeon).", "r²SCAN+rVV10 relaxation of a slab in our DFT code (112 atoms): 47 s on 16 vCPUs (AMD EPYC).", "r²SCAN+rVV10 single point of a slab in our DFT code (112 atoms): 165 s on 16 vCPUs (AMD EPYC)."]}